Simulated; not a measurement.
{"formula": "Sr5Ge4", "space_group": "Pnma", "property": "Bader charges", "method": {"name": "r²SCAN, with Bader's analysis of the density", "program": "our DFT code", "known_error": "In our tests on over 100 crystals, our DFT code's and VASP's mean charges of an element differed by 0.01 e in the median, and by about 0.3 e at most, in perchlorates, where our DFT code's match a calculation with all the electrons."}, "notes": ["Sites are numbered by element in the order of the structure's list, and are given only where an element's atoms differ by 0.05 e or more.", "A Bader charge is not an oxidation state: in a salt it's usually smaller, and in an alloy it also counts how the atoms share the space.", "Our own script averages the atoms' charges, and gives any maximum of the density on a bond between two like atoms of a non-metal or metalloid to those atoms.", "Electrons between the atoms, as in an electride, count as an atom's unless the density has a maximum there."], "caution": "The crystal's structure or ground state is in some doubt; see the notes after the results.", "structure": {"cell": {"a": 8.136, "b": 16.648, "c": 8.328}, "sites": [["Sr", "4c", 0.1269, 0.25, 0.0103], ["Sr", "8d", 0.0521, 0.6012, 0.6831], ["Sr", "8d", 0.1993, 0.6199, 0.1764], ["Ge", "4c", 0.0108, 0.25, 0.5973], ["Ge", "4c", 0.2296, 0.25, 0.3828], ["Ge", "8d", 0.127, 0.0406, 0.9778]], "relaxed_in": "r²SCAN", "starting_structure": "a guess, made by putting other elements into another crystal's structure, and relaxing or resizing it with learned potentials"}, "values": {"mean_charges_e": {"Sr": 1.31, "Ge": -1.64}, "charges_of_unlike_sites_e": {"Sr1": 1.28, "Sr2": 1.34, "Sr3": 1.31}, "mean_basin_volumes_Å3": {"Sr": 22.3, "Ge": 42.6}}, "ground_state": {"method": "r²SCAN", "program": "our DFT code", "energy_above_hull_meV_per_atom": 34, "magnetic_order": "ferromagnetic", "kind_of_order_is_decided_in_this_method": false}, "notes_on_the_results": {"notes": ["The remaining notes are on the crystal's structure and ground state.", "The magnetic order is undecided, since the lowest states are too close to rank with confidence. DFT often gives a metal weak moments that the real one lacks, so this one's may not be real."]}, "run_times": {"this_property": ["Our DFT code, r²SCAN single point with Bader charges (36 atoms, 72 k-points, spin-polarised): 6.5 min on 16 vCPUs (Intel Xeon)."]}}